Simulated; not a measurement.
{"formula": "MgSb2F12", "space_group": "C2", "property": "infrared spectrum", "method": {"name": "r²SCAN+rVV10, from the harmonic vibrations at Γ and the Born charges, with the response to a field in r²SCAN", "program": "dft", "known_error": "In our tests of r²SCAN on 200 measured infrared and Raman lines of 41 crystals, half of the frequencies were within 1.6% and nine in ten within 7%, soft ones worst, but no intensity was compared with a measurement."}, "notes": ["By symmetry, the optical modes are 21A + 21B, seen in both Raman and infrared spectra.", "Only a few kinds of bond are examined in naming a mode's motion, so it may also stretch others.", "The lines are at their harmonic, transverse frequencies. Stability away from Γ wasn't calculated. Intensities are areas, averaged over directions and for a mole of the formula as it's written. A relative one has the largest as 100. Brackets give the direction of the field that is absorbed. Only the main shares of the kinetic energy are given.", "The values leave out spin–orbit coupling.", "The remaining notes are on the crystal's structure and ground state.", "The gap of a halide in r²SCAN+rVV10 is typically 25 to 35% too narrow, by our tests."], "caution": "The crystal's structure or ground state is in some doubt; see the notes after the results.", "structure": {"cell": {"a": 4.894, "b": 8.456, "c": 9.285, "beta": 100.61}, "sites": [["Mg", "2a", 0, 0, 0], ["Sb", "4c", 0.0932, 0.6668, 0.2653], ["F", "4c", 0.0931, 0.8254, 0.8723], ["F", "4c", 0.1255, 0.5188, 0.872], ["F", "4c", 0.1487, 0.1558, 0.8724], ["F", "4c", 0.1986, 0.6712, 0.6326], ["F", "4c", 0.202, 0.3289, 0.6339], ["F", "4c", 0.2149, 0.0009, 0.6329]], "relaxed_in": "r²SCAN+rVV10", "starting_structure": "a guess, made by putting other elements into another crystal's structure, and relaxing or resizing it with learned potentials"}, "values": {"infrared_active_lines": 42, "strongest_line_cm-1": 589, "its_intensity_km_per_mol": 538, "total_intensity_km_per_mol": 3040, "highest_polar_longitudinal_frequency_cm-1": 733, "lines": [{"frequency_cm-1": 66, "symmetry": "B (⊥ b)", "relative_intensity": 0, "raman_active": true, "kinetic_energy": "F 52%, Sb 48%"}, {"frequency_cm-1": 70, "symmetry": "A (∥ b)", "relative_intensity": 0, "raman_active": true, "kinetic_energy": "F 51%, Sb 49%"}, {"frequency_cm-1": 108, "symmetry": "A (∥ b)", "relative_intensity": 0, "raman_active": true, "kinetic_energy": "Sb 54%, F 46%"}, {"frequency_cm-1": 113, "symmetry": "B (⊥ b)", "relative_intensity": 2, "raman_active": true, "kinetic_energy": "F 96%"}, {"frequency_cm-1": 117, "symmetry": "A (∥ b)", "relative_intensity": 2, "raman_active": true, "kinetic_energy": "F 95%"}, {"frequency_cm-1": 138, "symmetry": "B (⊥ b)", "relative_intensity": 1, "raman_active": true, "kinetic_energy": "F 94%"}, {"frequency_cm-1": 140, "symmetry": "A (∥ b)", "relative_intensity": 0, "raman_active": true, "kinetic_energy": "F 96%"}, {"frequency_cm-1": 152, "symmetry": "B (⊥ b)", "relative_intensity": 2, "raman_active": true, "kinetic_energy": "F 96%"}, {"frequency_cm-1": 168, "symmetry": "A (∥ b)", "relative_intensity": 0, "raman_active": true, "kinetic_energy": "F 97%"}, {"frequency_cm-1": 178, "symmetry": "B (⊥ b)", "relative_intensity": 0, "raman_active": true, "kinetic_energy": "F 98%"}, {"frequency_cm-1": 189, "symmetry": "A (∥ b)", "relative_intensity": 1, "raman_active": true, "kinetic_energy": "F 98%"}, {"frequency_cm-1": 197, "symmetry": "B (⊥ b)", "relative_intensity": 3, "raman_active": true, "kinetic_energy": "F 97%"}, {"frequency_cm-1": 204, "symmetry": "A (∥ b)", "relative_intensity": 3, "raman_active": true, "kinetic_energy": "F 97%"}, {"frequency_cm-1": 216, "symmetry": "B (⊥ b)", "relative_intensity": 12, "raman_active": true, "kinetic_energy": "F 85%"}, {"frequency_cm-1": 232, "symmetry": "B (⊥ b)", "relative_intensity": 43, "raman_active": true, "kinetic_energy": "F 78%, Sb 21%"}, {"frequency_cm-1": 238, "symmetry": "B (⊥ b)", "relative_intensity": 1, "raman_active": true, "kinetic_energy": "F 64%, Sb 22%"}, {"frequency_cm-1": 241, "symmetry": "A (∥ b)", "relative_intensity": 1, "raman_active": true, "kinetic_energy": "F 63%, Sb 21%, Mg 16%"}, {"frequency_cm-1": 251, "symmetry": "B (⊥ b)", "relative_intensity": 47, "raman_active": true, "kinetic_energy": "F 77%, Sb 23%"}, {"frequency_cm-1": 255, "symmetry": "A (∥ b)", "relative_intensity": 45, "raman_active": true, "kinetic_energy": "F 77%, Sb 23%"}, {"frequency_cm-1": 265, "symmetry": "A (∥ b)", "relative_intensity": 0, "raman_active": true, "kinetic_energy": "F 100%"}, {"frequency_cm-1": 278, "symmetry": "B (⊥ b)", "relative_intensity": 6, "raman_active": true, "kinetic_energy": "F 73%, Mg 25%"}, {"frequency_cm-1": 279, "symmetry": "A (∥ b)", "relative_intensity": 5, "raman_active": true, "kinetic_energy": "F 74%, Mg 24%"}, {"frequency_cm-1": 293, "symmetry": "B (⊥ b)", "relative_intensity": 4, "raman_active": true, "kinetic_energy": "F 95%"}, {"frequency_cm-1": 297, "symmetry": "A (∥ b)", "relative_intensity": 0, "raman_active": true, "kinetic_energy": "F 83%, Sb 17%"}, {"frequency_cm-1": 307, "symmetry": "B (⊥ b)", "relative_intensity": 3, "raman_active": true, "kinetic_energy": "F 91%"}, {"frequency_cm-1": 308, "symmetry": "A (∥ b)", "relative_intensity": 3, "raman_active": true, "kinetic_energy": "F 93%"}, {"frequency_cm-1": 335, "symmetry": "A (∥ b)", "relative_intensity": 0, "raman_active": true, "kinetic_energy": "F 96%"}, {"frequency_cm-1": 367, "symmetry": "B (⊥ b)", "relative_intensity": 23, "raman_active": true, "kinetic_energy": "F 49%, Mg 47%"}, {"frequency_cm-1": 368, "symmetry": "A (∥ b)", "relative_intensity": 23, "raman_active": true, "kinetic_energy": "F 48%, Mg 47%"}, {"frequency_cm-1": 397, "symmetry": "B (⊥ b)", "relative_intensity": 7, "raman_active": true, "kinetic_energy": "Mg 68%, F 23%"}, {"frequency_cm-1": 495, "symmetry": "A (∥ b)", "relative_intensity": 18, "raman_active": true, "kinetic_energy": "F 97%", "motion": "stretches Sb–F"}, {"frequency_cm-1": 495, "symmetry": "B (⊥ b)", "relative_intensity": 16, "raman_active": true, "kinetic_energy": "F 97%", "motion": "stretches Sb–F"}, {"frequency_cm-1": 516, "symmetry": "B (⊥ b)", "relative_intensity": 23, "raman_active": true, "kinetic_energy": "F 96%", "motion": "stretches Sb–F"}, {"frequency_cm-1": 516, "symmetry": "A (∥ b)", "relative_intensity": 22, "raman_active": true, "kinetic_energy": "F 96%", "motion": "stretches Sb–F"}, {"frequency_cm-1": 589, "symmetry": "B (⊥ b)", "relative_intensity": 100, "raman_active": true, "kinetic_energy": "F 87%", "motion": "stretches Sb–F"}, {"frequency_cm-1": 624, "symmetry": "A (∥ b)", "relative_intensity": 0, "raman_active": true, "kinetic_energy": "F 95%", "motion": "stretches Sb–F"}, {"frequency_cm-1": 683, "symmetry": "B (⊥ b)", "relative_intensity": 55, "raman_active": true, "kinetic_energy": "F 86%", "motion": "stretches Sb–F"}, {"frequency_cm-1": 685, "symmetry": "A (∥ b)", "relative_intensity": 0, "raman_active": true, "kinetic_energy": "F 84%, Sb 16%", "motion": "stretches Sb–F"}, {"frequency_cm-1": 695, "symmetry": "B (⊥ b)", "relative_intensity": 3, "raman_active": true, "kinetic_energy": "F 85%", "motion": "stretches Sb–F"}, {"frequency_cm-1": 696, "symmetry": "A (∥ b)", "relative_intensity": 61, "raman_active": true, "kinetic_energy": "F 85%, Sb 15%", "motion": "stretches Sb–F"}, {"frequency_cm-1": 696, "symmetry": "B (⊥ b)", "relative_intensity": 26, "raman_active": true, "kinetic_energy": "F 88%", "motion": "stretches Sb–F"}, {"frequency_cm-1": 716, "symmetry": "A (∥ b)", "relative_intensity": 0, "raman_active": true, "kinetic_energy": "F 83%, Sb 17%", "motion": "stretches Sb–F"}]}, "ground_state": {"method": "r²SCAN+rVV10", "program": "dft", "energy_above_hull_meV_per_atom": 9, "magnetic_order": "none"}, "notes_on_the_results": {"notes": ["The Born charges, as means over directions and each element's atoms, are 2.23 for Mg, 4.12 for Sb and −0.87 for F. A line's dipole needn't follow from the mean Born charges, since their principal values run from −1.56 to −0.60 for F.", "The remaining notes are on the crystal's structure and ground state.", "The crystal's relaxation began in space group P1 with 15 atoms in the primitive cell, and ended within 0.03 Å of the higher symmetry of space group C2.", "The crystal lies 9 meV per atom above another structure of this formula, one built by analogy with a form of MnSb₂F₁₂, in space group P-1."]}, "run_times": {"this_property": ["r²SCAN+rVV10 finite-difference Γ-point phonons with their ground state (15 atoms, 60 k-points): 5.3 min on 16 vCPUs (Intel Xeon).", "r²SCAN DFPT permittivity and Born charges with their ground state (15 atoms, 60 k-points, further k-points of its own for the field's response): 9 s on 16 vCPUs (AMD EPYC).", "Together these used 87 vCPU-minutes."]}}